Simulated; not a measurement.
{"reaction": "Ru(CO)3 + SiH2Cl2 → Ru(SiH2Cl)Cl(CO)3", "what": "Oxidative addition in the gas: the metal inserts into the Si–Cl bond of SiH2Cl2.", "about": "One reaction of two uncharged molecules in the gas. The first is a precursor for atomic layer or chemical vapour deposition, a fragment of one or the product of its earlier exchanges, and the other a co-reactant, etchant, by-product or radical that it may meet. Such reactions run where doses overlap, and are only analogues of those on a surface. The reaction was listed by rule, so the same pair may react faster in another way, and its molecules may never have been made. Each is taken as a monomer, though some, such as BH3 and many of Al's, dimerise. Formulas show which atoms are joined, and no multiple bonds.", "method": {"program": "PySCF 2.15.1, in Gaussian basis sets with density fitting. Elements beyond Kr have scalar-relativistic core potentials, and lighter ones no relativity.", "search": "The learned potential OrbMol-v2 searched each molecule's shapes, conformers and spins. It sought the path from random guesses with the bonds half made, and by drawing the free molecules together, and followed each saddle down on both sides. Isomers of one complex are taken to interconvert freely.", "structures": "The lowest few forms of each molecule and the lowest path's saddles were relaxed in ωB97X-D3(BJ), in def2-TZVP with def2-SVP on C and H. So were that path's intermediates, and the reactants' complex and the deepest one where the potential binds them by over 34 kJ/mol, in one whole spin. That functional also gave the harmonic vibrations (by finite differences), the dipoles, the Mayer bond orders and the Hirshfeld charges, whose free atoms are spherical, spin-restricted Hartree–Fock ones. A structure that is marked as repeated is ωB97X-V's instead, as are its vibrations.", "energies": "Single points on those structures in def2-TZVPD, with no counterpoise correction. ωB97M-V is the main method, and each molecule has the spin that is lowest in it. Open shells are unrestricted, and so is a singlet saddle, pair's complex or molecule with a partly filled d shell, where ωB97X-D3(BJ) finds that lower. Those states were tested for stability only in that functional, from which the others start. The d⁰ molecules of Cr, Ru and Os were tested too, unless a doubt says otherwise, but are taken as open shells only where all four functionals prefer that by 8 kJ/mol or more, since exact exchange favours it. Other singlet molecules are restricted and untested. r²SCAN has no exact exchange, and usually puts barriers too low. Spin–orbit coupling is left out, but for the levels of free O, OH and halogen atoms, which are from separate first-order PBE0 runs in our DFT code.", "CCSD(T)": "On restricted Hartree–Fock orbitals with a frozen core, in def2-TZVPP, plus MP2's change on going to def2-QZVPP. It isn't extrapolated to a complete basis. Transition metals' outer s and p shells, and the d shells of Ga to Br and In to I, are correlated in these valence bases with no counterpoise correction, which overbinds their saddles and complexes (by up to 26 kJ/mol, or 39%, in a few tests in MP2).", "thermal_terms": "Ideal gases at 1 bar, of rigid rotors with unscaled harmonic vibrations, each in one conformer. The entropy of modes under about 100 cm⁻¹ is damped by Grimme's formula. All the methods share these terms.", "rates": "Transition-state theory from the free reactants over each saddle, with Eckart's tunnelling. That is in series with their meeting, as hard spheres 5 Å across, and with the products' parting, by detailed balance with such a meeting (or for a single product, with its falling apart at kT/h). They're forward rates, in the limit of high pressure, with any complex in a steady state. An error of 10 kJ/mol changes one eightfold at 300 °C. The shared entropies' error can be tenfold too, and isn't in the spread."}, "known_errors": ["Against measurements on small molecules, ωB97M-V missed three of our five marks. Its reaction enthalpies are off by 7 kJ/mol on average (8%) in 27 cases with no transition metal, which passed, and by 20 (24%) in 14 with one, which missed. Its 16 rates of abstraction are off threefold on average, which passed. Its 12 other rates are off twentyfold, and their changes between like cases by 106%, which missed. The worst are its only two of transition metals: Ti(NMe2)4 with NH3 is ten million times too slow, for no known reason, and Fe(CO)4 with H2, which changes spin, 20,000 times too fast. Its 20 activation energies are off by 7 kJ/mol (42%), which missed. In that order CCSD(T), which lacks that Ti case, is off by 6%, 16%, elevenfold, eightfold and 21%. Four more cases have no calculated rate. Nearly all the rates are of silanes and germanes, and none is of Mo, W, Ru, Rh or Ir, nor of an exchange between centres, a silylation, an addition to an oxo or a transfer of O.", "In 47 random cases with a rate, most of them small, a separate search from other random starts gave one over ten times higher in 1 (2%), by 300,000 times, and over ten times lower in 2.", "DFT refines only the potential's lowest saddle for a stage, unless that fails. "], "molecules": {"Ru(CO)3": {"spin": "singlet", "other_spins_over_it_kJ_mol": {"triplet": {"ωB97M-V": 24.8, "PW6B95-D3(BJ)": 34.9, "PBE0-D3(BJ)": 30.8, "r²SCAN-D4": 33.9}}, "charges_e": ["Ru +0.20"], "dipole_D": 2.7, "symmetry_number": 1}, "SiH2Cl2": {"spin": "singlet", "reacting_bonds": ["Si–Cl 2.04 Å, order 1.18"], "charges_e": ["Si +0.35"], "dipole_D": 1.23, "symmetry_number": 2}, "Ru(SiH2Cl)Cl(CO)3": {"spin": "singlet", "reacting_bonds": ["Ru–Si 2.30 Å, order 1.03", "Ru–Cl 2.32 Å, order 0.91"], "charges_e": ["Ru +0.23"], "dipole_D": 2.46, "symmetry_number": 1}}, "the_parted_bond_in_the_product": "Si–Cl 3.63 Å, order 0.00", "reaction_enthalpy_at_298_K_kJ_mol": {"ωB97M-V": -177.8, "PW6B95-D3(BJ)": -166.1, "PBE0-D3(BJ)": -172.0, "r²SCAN-D4": -172.1, "CCSD(T)": -175.5, "range": "11.7 kJ/mol, 7% of their mean size", "signs": "agree"}, "of_which_zero_point_kJ_mol": 4.8, "reaction_entropy_at_298_K_J_mol_K": -170.6, "ωB97M-V_reaction_free_energy_at_1_bar_kJ_mol": {"100 °C": -113.2, "200 °C": -94.9, "300 °C": -76.7, "400 °C": -58.5}, "paths": [{"whole_spin": "singlet", "tries": 64, "path": "The lowest found. A lower one may exist.", "stages": [{"repeated": "So it was repeated in ωB97X-V, which gave any structure and vibrations here.", "no_saddle_in_DFT": "On the potential the free reactants can fall together into the product with no barrier. ωB97X-V single points at 21 places on that approach, from +7 to -150 kJ/mol over those molecules in their lowest spins (with the zero of the first run), rise by 5 kJ/mol, so there may be a barrier of up to about that, but a search from their top found no saddle of this reaction."}], "lowest_complexes_found": [{"what": "the reactants' complex", "enthalpy_over_the_free_reactants_at_298_K_kJ_mol": {"ωB97M-V": -66.5, "PW6B95-D3(BJ)": -66.8, "PBE0-D3(BJ)": -70.5, "r²SCAN-D4": -72.8, "range": "6.3 kJ/mol, 9% of their mean size", "signs": "agree"}, "entropy_at_298_K_J_mol_K": -157.8, "parting": ["Si–Cl 2.08 Å, order 1.00"], "forming": ["Ru–Si 3.65 Å, order 0.00", "Ru–Cl 2.49 Å, order 0.32"], "charge_on_the_first_reactants_atoms_e": -0.19}]}], "rates": {"no_saddle": "The methods enter only by the reaction's free energy, so their agreement says nothing of the rate's error.", "°C": [100, 200, 300, 400], "log10_rate_constant_cm3_per_molecule_and_s": {"hard spheres": [-9.6, -9.5, -9.5, -9.4]}, "ωB97M-V_log10_chance_per_collision": [0.0, 0.0, 0.0, 0.0], "ωB97M-V_limited_at_300_°C_by": "the reactants' meeting, so this is only a ceiling, and the need to line up can make the real rate far lower"}, "doubts": ["A single product has to lose its energy in collisions, so at a reactor's low pressure the rate can be far lower, or the product may fall apart in another way.", "Some of these results are doubtful; see the notes after them."], "notes_on_the_results": {"doubts": ["A stage of the singlet path has no saddle in DFT, and its rate takes that stage to be no bottleneck."]}, "run_times": ["search over shapes, conformers and spins, with the learned potential OrbMol-v2, 3 runs (5 to 12 atoms): 13 to 94 s each on 4 vCPUs (AMD EPYC, Intel Xeon).", "ωB97X-D3(BJ) relaxations and vibrations, and single points in four functionals, in PySCF, 2 runs (7 to 12 atoms): 2,312 to 2,495 s each on 16 vCPUs (AMD EPYC, Intel Xeon).", "ωB97X-D3(BJ) relaxations and vibrations, and single points in four functionals, in PySCF (5 atoms): 66 s on 4 vCPUs (AMD EPYC).", "search for a reaction's path, with the learned potential OrbMol-v2 (12 atoms): 205 s on 16 vCPUs (AMD EPYC).", "ωB97X-D3(BJ) single points along a path, and a saddle search from its top, in PySCF (12 atoms): 2,581 s on 16 vCPUs (AMD EPYC).", "ωB97X-V single points along a path, and a saddle search from its top, in PySCF (12 atoms): 8,380 s on 32 vCPUs (AMD EPYC).", "ωB97X-D3(BJ) relaxation of a complex, its vibrations, and single points in four functionals, in PySCF (12 atoms): 963 s on 16 vCPUs (AMD EPYC).", "CCSD(T) in a triple-zeta basis, and MP2 in that and a quadruple-zeta one, in PySCF (7 atoms): 1,041 s on 8 vCPUs (AMD EPYC).", "CCSD(T) in a triple-zeta basis, and MP2 in that and a quadruple-zeta one, in PySCF (5 atoms): 63 s on 4 vCPUs (AMD EPYC).", "CCSD(T) in a triple-zeta basis, and MP2 in that and a quadruple-zeta one, in PySCF (12 atoms): 3,273 s on 32 vCPUs (Intel Xeon)."]}